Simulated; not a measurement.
{"material": "F-43m BAs(111)B on P6₃/mmc ScAl₃C₃(0001)", "family": "junctions of semiconductors and insulators", "design": {"substrate": "ScAl3C3", "film": "BAs", "fit": 1}, "method": "One abrupt interface between two stoichiometric slabs in vacuum, at 0 K, with the film strained to the substrate. Indices are on the axes of each space group's standard setting. Each crystal was relaxed beforehand in r²SCAN+rVV10 in VASP. The learned potential PET-MAD ranked its faces and endings, and with D3 chose the arrangement, and but for magnetic metals and some other magnets set the film's thinning and inner displacements and each slab's far face, which DFT holds as they are. r²SCAN+rVV10 in our DFT code (PAW, 480 eV, dipole correction) relaxed up to 6 Å on each side of the interface, and the same atoms of each slab alone, for up to three pairs of endings. The values are those of the pair with the highest work of separation less the cost of its two cuts, which is the potential's less what the bare slabs gain in DFT. Band edges are those of the unstrained bulk crystals in HSE06, plus any spin–orbit shift from r²SCAN in VASP, lined up by the atoms' potentials in each slab's middle, and followed to the interface along any field there.", "check_against_measurements": {"summary": "The valence offsets were compared with published measurements on 103 pairs, whatever face was measured, and the conduction offsets on 40, many of them derived from measured gaps. They were 0.91 and 0.93 eV off (root mean square). Half of the valence offsets were within 0.38 eV, but 19 missed by over 1 eV, and the worst by 3.9 eV. Sorted afterwards, those with a face that is said to be made neutral by a partly filled plane, or with a warning of a field, did no better than predicting no change, and those with a gap of over 6 eV were about 1.2 eV off. The work and the dipole are unchecked. About a fifth of the library was added after this comparison: most of its magnets, ordered alloys and semimetals, every crystal of over 24 atoms, and those with Pr, Nd or a noble gas.", "properties": {"valence offset": {"bar": "missed, with a mean error in a change of 0.92 eV, against a bar of 0.35 and 1.76 for predicting no change", "least_change_taken_as_resolved": "0.95 eV"}, "conduction offset": {"bar": "missed, with a mean error in a change of 0.70 eV, against a bar of 0.35 and 1.42 for predicting no change", "least_change_taken_as_resolved": "0.95 eV"}}}, "known_limit": "Our DFT code often warns that a k-mesh, which is shifted off Γ, lacks the crystal's symmetry. For 107 bulk crystals with that warning, the HSE06 gaps were within 0.1 eV of VASP's. Its effect on the slabs is untested.", "warnings": ["Nothing tests how far the two crystals would react in time, or whether this interface could be grown. Other faces, endings or oxygen contents can give very different values."], "caution": "Some of these results are doubtful; see the notes after them.", "substrate": {"formula": "ScAl3C3", "space_group": "P6_3/mmc", "lattice_lengths_A": [3.342, 3.342, 16.691], "face": "(0001)", "cells_in_the_ending": 2, "outer_planes_before_relaxing": "Sc, C₂ at 1.5 Å, Al₂ at 2.2 Å", "on_the_relaxed_bare_face": "each element's outermost atom lies at a depth of 0.0 Å for Sc, 1.0 Å for C and 1.7 Å for Al", "hse06_gap_eV": 0.73, "r2scan_rvv10_gap_without_spin_orbit_coupling_eV": 0.26, "spin_orbit_coupling_included": false, "bare_ionisation_energy_eV": 2.17, "bare_electron_affinity_eV": 1.44}, "film": {"formula": "BAs", "space_group": "F-43m", "lattice_lengths_A": [4.78, 4.78, 4.78], "face": "(111)B", "cells_in_the_ending": 4, "outer_planes_before_relaxing": "B, As₄ at 2.1 Å, B₄ at 2.8 Å", "on_the_relaxed_bare_face": "each element's outermost atom lies at a depth of 0.0 Å for B and 0.5 Å for As", "note": "The lattice lengths are the unstrained crystal's, and the bare levels the strained film's.", "hse06_gap_eV": 1.75, "r2scan_rvv10_gap_without_spin_orbit_coupling_eV": 1.34, "spin_orbit_coupling_included": true, "bare_ionisation_energy_eV": 5.23, "bare_electron_affinity_eV": 3.48}, "fit": "4 cells of BAs(111)B on 4 of ScAl₃C₃(0001), with [1-10] along [11-20], in 38.7 Å² and 148 atoms; the film is strained by −1.1% and −1.1% in the plane and +0.4% along its normal", "values": {"valence_offset_eV": 0.7, "conduction_offset_eV": 1.73, "work_of_separation_J_per_m2": 3.02, "shortest_distance_across_A": 1.49, "interface_dipole_eV": 3.77, "alignment": "staggered (type II), with the lower conduction edge in ScAl₃C₃ and the higher valence edge in BAs"}, "standard_errors": {"valence_offset_eV": 0.2, "conduction_offset_eV": 0.2, "interface_dipole_eV": 0.2}, "definitions": {"valence_offset_eV": "The film's valence edge less the substrate's.", "conduction_offset_eV": "The film's conduction edge less the substrate's.", "work_of_separation_J_per_m2": "The energy to part the interface into two relaxed slabs, with the film still strained.", "shortest_distance_across_A": "The shortest distance between an atom of the substrate and one of the film.", "interface_dipole_eV": "How far joining raises the film's levels against the substrate's, from where a common vacuum level puts them.", "standard_errors": "Rough allowances for tied endings, a field in a slab, charge in r²SCAN's bands or a semimetal's gap on the k-mesh. They aren't statistical, and leave out the method's own error."}, "search": ["the learned potential PET-MAD, with D3's dispersion, relaxed 32 placings of 2 pairs of endings, and has a work of separation of 3.17 J/m² for this one", "ScAl₃C₃(0001) is made neutral by a partly filled outer plane, and ends, before relaxing and in 2 cells of its face, in Sc, C₂ at 1.5 Å, Al₂ at 2.2 Å", "BAs(111)B is made neutral by a partly filled outer plane, and ends, before relaxing and in 4 cells of its face, in B, As₄ at 2.1 Å, B₄ at 2.8 Å"], "other_endings": ["in the same DFT with BAs ending in As₃, B₄ at 0.7 Å, As₄ at 2.8 Å, which ranks 1.28 J/m² behind: valence offset +0.22 eV, conduction offset +1.25 eV, dipole +3.93 eV and work of separation 1.63 J/m², with a bare ionisation energy of 5.88 eV for BAs and As–Sc nearest across (its joined cell's furthest atom, of B, moved 0.90 Å; less sure, for a field in a slab, next to no gap in the joined cell and states deep in a bare slab's gap)"], "bonding": "shortest distance across 1.49 Å (B–C, the film's atom first); contacts within 1.17 times their covalent radii and 0.7 Å of both atoms' shortest: B–C 5.2 per nm² at 1.49–1.50 Å, B–Al 2.6 per nm² at 2.04 Å, As–Sc 15.5 per nm² at 2.71–2.81 Å, B–Sc 5.2 per nm² at 2.75 Å", "structure": {"cell_A": [[-6.685, 0.0, 0.0], [3.342, -5.789, 0.0], [0.0, 0.0, 60.48]], "symbols": "Sc C C Al Al Al C Al C Al Al C C Sc Sc C C Al Al Al C Al C Al Al C C Sc Sc C C Al Al Al C Al C Al Al C C Sc Sc C C Al Al Al C Al C Al Al C C Sc Sc C C Al Al Al C Al C Al Al C C Sc Sc C C Al Al Al C Al C Al Al C C Sc B B B As As As As B B B B As As As As B B B B As As As As B B B B As As As As B B B B As As As As B B B B As As As As B B B B As As As As B B B B As As As As B", "substrate_atoms": 84, "positions_from_the_learned_potential_A": [[-4.89, -2.82, 7.12], [0.09, -1.88, 8.17], [-1.76, -4.87, 8.37], [-1.77, -1.02, 8.77], [-3.25, -3.8, 9.02], [-0.01, -1.94, 10.89], [-1.67, -0.97, 10.89], [-1.67, -4.82, 10.93], [-3.35, -3.87, 10.98], [-1.67, -0.96, 12.95], [-3.34, -3.86, 12.95], [0.0, -1.93, 13.66], [-1.67, -4.82, 13.66], [1.67, -2.89, 15.11], [-1.67, -2.89, 15.11], [-1.67, -0.96, 16.57], [-3.34, -3.86, 16.57], [0.0, -1.93, 17.28], [-1.67, -4.82, 17.28], [-1.67, -0.96, 19.29], [0.0, -1.93, 19.29], [-3.34, -3.86, 19.29], [-1.67, -4.82, 19.29], [0.0, -1.93, 21.29], [-1.67, -4.82, 21.29], [-1.67, -0.96, 22.0], [-3.34, -3.86, 22.0], [1.67, -2.89, 23.46], [-1.67, -2.89, 23.46], [0.0, -1.93, 24.91], [-1.67, -4.82, 24.91], [-1.67, -0.96, 25.62], [-3.34, -3.86, 25.62], [0.03, -1.95, 27.58], [-1.6, -0.93, 27.71], [-1.74, -4.87, 27.45], [-3.35, -3.83, 27.68], [-1.48, -0.86, 29.74], [-3.34, -3.88, 29.75], [0.11, -2.17, 30.3], [-1.72, -4.85, 30.44], [-1.68, -2.93, 31.74], [-3.22, -5.72, 7.12], [1.76, -4.77, 8.17], [-3.43, -1.98, 8.37], [-0.1, -3.92, 8.77], [-4.92, -0.91, 9.02], [1.66, -4.83, 10.89], [0.0, -3.86, 10.89], [-3.34, -1.93, 10.93], [-5.02, -0.97, 10.98], [0.0, -3.86, 12.95], [-5.01, -0.96, 12.95], [1.67, -4.82, 13.66], [-3.34, -1.93, 13.66], [0.0, 0.0, 15.11], [-3.34, -0.0, 15.11], [0.0, -3.86, 16.57], [-5.01, -0.96, 16.57], [1.67, -4.82, 17.28], [-3.34, -1.93, 17.28], [0.0, -3.86, 19.29], [1.67, -4.82, 19.29], [-5.01, -0.96, 19.29], [-3.34, -1.93, 19.29], [1.67, -4.82, 21.29], [-3.34, -1.93, 21.29], [0.0, -3.86, 22.0], [-5.01, -0.96, 22.0], [0.0, 0.0, 23.46], [-3.34, -0.0, 23.46], [1.67, -4.82, 24.91], [-3.34, -1.93, 24.91], [0.0, -3.86, 25.62], [-5.01, -0.96, 25.62], [1.68, -4.79, 27.58], [-0.05, -3.89, 27.56], [-3.28, -1.89, 27.9], [-4.99, -0.98, 27.68], [-0.29, -4.03, 29.43], [-5.03, -0.95, 29.75], [1.51, -4.61, 30.3], [-3.19, -1.84, 30.26], [-0.03, -5.78, 31.74], [-1.6, -4.77, 53.36], [1.61, -4.77, 53.36], [0.0, -1.98, 53.36], [-4.88, -2.81, 53.2], [-1.8, -2.8, 53.2], [-3.34, -0.13, 53.2], [-3.34, -5.77, 53.15], [-1.67, -2.88, 51.06], [-4.99, -2.88, 51.06], [-3.33, -5.77, 51.0], [0.01, -5.78, 51.06], [-5.0, -0.95, 50.35], [-1.66, -0.95, 50.35], [0.01, -3.84, 50.36], [-3.33, -3.84, 50.35], [-1.66, -0.95, 48.29], [-5.0, -0.95, 48.29], [-3.33, -3.85, 48.29], [0.01, -3.85, 48.29], [-1.66, -4.81, 47.59], [1.68, -4.81, 47.59], [0.01, -1.92, 47.59], [-3.33, -1.92, 47.59], [1.68, -4.81, 45.52], [-1.66, -4.81, 45.52], [-3.33, -1.92, 45.52], [0.01, -1.92, 45.52], [-1.66, -2.88, 44.82], [-5.0, -2.88, 44.82], [-3.33, -5.78, 44.82], [0.01, -5.78, 44.82], [-5.0, -2.88, 42.75], [-1.66, -2.88, 42.75], [0.01, -5.78, 42.75], [-3.33, -5.78, 42.75], [-1.66, -0.95, 42.05], [-5.0, -0.95, 42.05], [-3.33, -3.85, 42.05], [0.01, -3.85, 42.05], [-5.0, -0.95, 39.98], [-1.66, -0.95, 39.98], [0.01, -3.85, 39.98], [-3.33, -3.85, 39.98], [1.68, -4.81, 39.28], [-1.66, -4.81, 39.28], [-3.33, -1.92, 39.28], [0.01, -1.92, 39.28], [-1.66, -4.82, 37.22], [1.69, -4.81, 37.22], [0.02, -1.92, 37.22], [-3.34, -1.92, 37.22], [-5.0, -2.88, 36.52], [-1.66, -2.88, 36.54], [0.01, -5.78, 36.54], [-3.33, -5.78, 36.51], [-1.69, -2.9, 34.49], [-4.98, -2.87, 34.46], [-3.31, -5.77, 34.44], [-3.36, -0.01, 34.49], [-5.02, -0.97, 33.68], [-1.65, -0.95, 33.74], [0.02, -3.85, 33.77], [-3.35, -3.85, 33.68], [1.08, -3.23, 30.73]], "relaxed_positions_A": [[-4.89, -2.82, 7.12], [0.09, -1.88, 8.17], [-1.76, -4.87, 8.37], [-1.77, -1.02, 8.77], [-3.25, -3.8, 9.02], [-0.01, -1.94, 10.89], [-1.67, -0.97, 10.89], [-1.67, -4.82, 10.93], [-3.35, -3.87, 10.98], [-1.67, -0.96, 12.95], [-3.34, -3.86, 12.95], [0.0, -1.93, 13.66], [-1.67, -4.82, 13.66], [1.67, -2.89, 15.11], [-1.67, -2.89, 15.11], [-1.67, -0.96, 16.57], [-3.34, -3.86, 16.57], [0.0, -1.93, 17.28], [-1.67, -4.82, 17.28], [-1.67, -0.96, 19.29], [0.0, -1.93, 19.29], [-3.34, -3.86, 19.29], [-1.67, -4.82, 19.29], [0.0, -1.93, 21.29], [-1.67, -4.82, 21.29], [-1.67, -0.96, 22.0], [-3.34, -3.86, 22.0], [1.67, -2.89, 23.46], [-1.67, -2.89, 23.46], [0.0, -1.93, 24.91], [-1.67, -4.82, 24.91], [-1.67, -0.96, 25.62], [-3.34, -3.86, 25.62], [0.03, -1.95, 27.57], [-1.6, -0.92, 27.71], [-1.73, -4.86, 27.45], [-3.35, -3.83, 27.67], [-1.49, -0.86, 29.75], [-3.34, -3.88, 29.74], [0.11, -2.17, 30.32], [-1.72, -4.85, 30.44], [-1.71, -2.94, 31.8], [-3.22, -5.72, 7.12], [1.76, -4.77, 8.17], [-3.43, -1.98, 8.37], [-0.1, -3.92, 8.77], [-4.92, -0.91, 9.02], [1.66, -4.83, 10.89], [0.0, -3.86, 10.89], [-3.34, -1.93, 10.93], [-5.02, -0.97, 10.98], [0.0, -3.86, 12.95], [-5.01, -0.96, 12.95], [1.67, -4.82, 13.66], [-3.34, -1.93, 13.66], [0.0, 0.0, 15.11], [-3.34, 0.0, 15.11], [0.0, -3.86, 16.57], [-5.01, -0.96, 16.57], [1.67, -4.82, 17.28], [-3.34, -1.93, 17.28], [0.0, -3.86, 19.29], [1.67, -4.82, 19.29], [-5.01, -0.96, 19.29], [-3.34, -1.93, 19.29], [1.67, -4.82, 21.29], [-3.34, -1.93, 21.29], [0.0, -3.86, 22.0], [-5.01, -0.96, 22.0], [0.0, 0.0, 23.46], [-3.34, 0.0, 23.46], [1.67, -4.82, 24.91], [-3.34, -1.93, 24.91], [0.0, -3.86, 25.62], [-5.01, -0.96, 25.62], [1.67, -4.79, 27.57], [-0.05, -3.89, 27.55], [-3.28, -1.9, 27.89], [-4.99, -0.98, 27.67], [-0.28, -4.02, 29.44], [-5.03, -0.95, 29.74], [1.51, -4.61, 30.32], [-3.2, -1.85, 30.28], [-0.06, -5.8, 31.8], [-1.61, -4.77, 53.41], [1.6, -4.78, 53.41], [-0.0, -1.99, 53.41], [-4.89, -2.81, 53.26], [-1.8, -2.81, 53.26], [-3.35, -0.14, 53.26], [-3.35, -5.78, 53.21], [-1.68, -2.88, 51.12], [-5.0, -2.88, 51.12], [-3.34, -5.78, 51.06], [0.0, -5.79, 51.12], [-5.01, -0.96, 50.4], [-1.67, -0.96, 50.4], [0.0, -3.85, 50.42], [-3.34, -3.85, 50.4], [-1.67, -0.96, 48.35], [-5.01, -0.96, 48.35], [-3.34, -3.86, 48.35], [0.0, -3.86, 48.35], [-1.67, -4.82, 47.65], [1.67, -4.82, 47.65], [0.0, -1.93, 47.65], [-3.34, -1.93, 47.65], [1.67, -4.82, 45.58], [-1.67, -4.82, 45.58], [-3.34, -1.93, 45.58], [0.0, -1.93, 45.58], [-1.67, -2.89, 44.88], [-5.01, -2.89, 44.88], [-3.34, -5.79, 44.88], [0.0, -5.79, 44.88], [-5.01, -2.89, 42.81], [-1.67, -2.89, 42.81], [0.0, -5.79, 42.81], [-3.34, -5.79, 42.81], [-1.67, -0.96, 42.11], [-5.01, -0.96, 42.11], [-3.34, -3.86, 42.11], [0.0, -3.86, 42.11], [-5.01, -0.96, 40.04], [-1.67, -0.96, 40.04], [0.0, -3.86, 40.04], [-3.34, -3.86, 40.04], [1.67, -4.82, 39.34], [-1.67, -4.82, 39.34], [-3.34, -1.93, 39.34], [0.0, -1.93, 39.34], [-1.67, -4.82, 37.27], [1.68, -4.82, 37.27], [0.01, -1.92, 37.27], [-3.34, -1.93, 37.28], [-5.01, -2.89, 36.56], [-1.67, -2.89, 36.59], [0.0, -5.79, 36.59], [-3.34, -5.79, 36.56], [-1.7, -2.9, 34.55], [-4.99, -2.88, 34.5], [-3.32, -5.78, 34.49], [-3.37, -0.02, 34.55], [-5.03, -0.98, 33.74], [-1.66, -0.96, 33.79], [0.0, -3.86, 33.82], [-3.36, -3.87, 33.74], [1.1, -3.22, 30.71]], "largest_force_eV_per_A": 0.014}, "notes_on_the_results": {"warnings": ["The slab of ScAl₃C₃ carries a field, by which its levels are put 0.46 eV lower at the interface than in its middle. The values are less sure for that.", "Alone, the slab of ScAl₃C₃ has states deep in its gap, as a face that isn't fully reconstructed does. Its bare levels, the dipole and the work may therefore be far from a real surface's, and so may the line-up where the crystals hardly bond.", "The slab of BAs carries a field, by which its levels are put 0.56 eV higher at the interface than in its middle. The values are less sure for that.", "Alone, the slab of BAs has states deep in its gap, as a face that isn't fully reconstructed does. Its bare levels, the dipole and the work may therefore be far from a real surface's, and so may the line-up where the crystals hardly bond.", "In r²SCAN's narrower gaps the two crystals' bands overlap, so charge that passes between them may make the offsets too small.", "The joined cell has rearranged, moving an atom of B in BAs by 1.6 Å, and another search could end elsewhere.", "The crystals have begun to react or mix, and the values include that. These atoms have lost at least half of their shortest bonds to their own crystal, and are bonded to the other: 1 B of BAs (from As to C).", "Alone, the slab of BAs has rearranged, moving an atom of B by 2.3 Å. Its bare levels are that slab's, and the work is measured against it."]}, "run_times": ["structure search with the learned potential PET-MAD and D3 (148 atoms): 369 s on 16 vCPUs (Intel Xeon).", "r²SCAN+rVV10 potentials and edges of a bulk crystal in our DFT code, 2 runs (2 to 14 atoms): 4 to 11 s each on 16 vCPUs (AMD EPYC, Intel Xeon).", "HSE06 band edges of a bulk crystal in our DFT code, 2 runs (2 to 14 atoms): 7 to 8 s each on 16 vCPUs (AMD EPYC, Intel Xeon).", "r²SCAN+rVV10 relaxation of a slab in our DFT code, 3 runs (84 to 148 atoms): 245 to 2,978 s each on 16 vCPUs (AMD EPYC).", "r²SCAN+rVV10 single point of a slab in our DFT code, 3 runs (84 to 148 atoms): 154 to 2,957 s each on 16 vCPUs (Intel Xeon).", "r²SCAN+rVV10 relaxation of a slab in our DFT code, 2 runs (64 atoms): 107 to 184 s each on 16 vCPUs (AMD EPYC).", "r²SCAN+rVV10 single point of a slab in our DFT code, 2 runs (64 atoms): 65 to 77 s each on 16 vCPUs (Intel Xeon)."]}